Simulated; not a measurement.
{"material": "P4/nmm ThOTe(001) on P4₂/nmc HfO₂(001)", "family": "junctions of semiconductors and insulators", "design": {"substrate": "HfO2 P4_2/nmc", "film": "ThOTe", "fit": 1}, "method": "One abrupt interface between two stoichiometric slabs in vacuum, at 0 K, with the film strained to the substrate. Indices are on the axes of each space group's standard setting. Each crystal was relaxed beforehand in r²SCAN+rVV10 in VASP. The learned potential PET-MAD ranked its faces and endings, and with D3 chose the arrangement, and but for magnetic metals and some other magnets set the film's thinning and inner displacements and each slab's far face, which DFT holds as they are. r²SCAN+rVV10 in our DFT code (PAW, 480 eV, dipole correction) relaxed up to 6 Å on each side of the interface, and the same atoms of each slab alone, for up to three pairs of endings. The values are those of the pair with the highest work of separation less the cost of its two cuts, which is the potential's less what the bare slabs gain in DFT. Band edges are those of the unstrained bulk crystals in HSE06, plus any spin–orbit shift from r²SCAN in VASP, lined up by the atoms' potentials in each slab's middle, and followed to the interface along any field there.", "check_against_measurements": {"summary": "The valence offsets were compared with published measurements on 103 pairs, whatever face was measured, and the conduction offsets on 40, many of them derived from measured gaps. They were 0.91 and 0.93 eV off (root mean square). Half of the valence offsets were within 0.38 eV, but 19 missed by over 1 eV, and the worst by 3.9 eV. Sorted afterwards, those with a face that is said to be made neutral by a partly filled plane, or with a warning of a field, did no better than predicting no change, and those with a gap of over 6 eV were about 1.2 eV off. The work and the dipole are unchecked. About a fifth of the library was added after this comparison: most of its magnets, ordered alloys and semimetals, every crystal of over 24 atoms, and those with Pr, Nd or a noble gas.", "properties": {"valence offset": {"bar": "missed, with a mean error in a change of 0.92 eV, against a bar of 0.35 and 1.76 for predicting no change", "least_change_taken_as_resolved": "0.95 eV"}, "conduction offset": {"bar": "missed, with a mean error in a change of 0.70 eV, against a bar of 0.35 and 1.42 for predicting no change", "least_change_taken_as_resolved": "0.95 eV"}}}, "warnings": ["Nothing tests how far the two crystals would react in time, or whether this interface could be grown. Other faces, endings or oxygen contents can give very different values."], "substrate": {"formula": "HfO2", "space_group": "P4_2/nmc", "lattice_lengths_A": [3.564, 3.564, 5.152], "face": "(001)", "cells_in_the_ending": 1, "outer_planes_before_relaxing": "O, Hf at 1.0 Å, O at 2.1 Å, O at 2.6 Å", "on_the_relaxed_bare_face": "each element's outermost atom lies at a depth of 0.0 Å for O and 0.9 Å for Hf", "hse06_gap_eV": 6.3, "r2scan_rvv10_gap_without_spin_orbit_coupling_eV": 5.16, "spin_orbit_coupling_included": true, "bare_ionisation_energy_eV": 9.08, "bare_electron_affinity_eV": 2.77}, "film": {"formula": "ThOTe", "space_group": "P4/nmm", "lattice_lengths_A": [4.131, 4.131, 7.666], "face": "(001)", "cells_in_the_ending": 1, "outer_planes_before_relaxing": "Te, Th at 1.5 Å, O₂ at 2.8 Å", "on_the_relaxed_bare_face": "each element's outermost atom lies at a depth of 0.0 Å for Te, 1.7 Å for Th and 3.0 Å for O", "note": "The lattice lengths are the unstrained crystal's, and the bare levels the strained film's.", "hse06_gap_eV": 0.54, "r2scan_rvv10_gap_without_spin_orbit_coupling_eV": 0.61, "spin_orbit_coupling_included": true, "bare_ionisation_energy_eV": 5.3, "bare_electron_affinity_eV": 4.76}, "fit": "4 cells of ThOTe(001) on 5 of HfO₂(001), with [010] along [120], in 63.5 Å² and 177 atoms; the film is strained by −3.5% and −3.5% in the plane and +7.6% along its normal", "values": {"valence_offset_eV": 3.78, "conduction_offset_eV": -1.99, "work_of_separation_J_per_m2": 0.26, "shortest_distance_across_A": 3.21, "interface_dipole_eV": 0.0, "alignment": "straddling (type I), with the lower conduction edge in ThOTe and the higher valence edge in ThOTe"}, "standard_errors": {}, "definitions": {"valence_offset_eV": "The film's valence edge less the substrate's.", "conduction_offset_eV": "The film's conduction edge less the substrate's.", "work_of_separation_J_per_m2": "The energy to part the interface into two relaxed slabs, with the film still strained.", "shortest_distance_across_A": "The shortest distance between an atom of the substrate and one of the film.", "interface_dipole_eV": "How far joining raises the film's levels against the substrate's, from where a common vacuum level puts them."}, "search": ["the learned potential PET-MAD, with D3's dispersion, relaxed 32 placings, and has a work of separation of 0.29 J/m² for this one", "HfO₂ ends, before relaxing and in one cell of its face, in O, Hf at 1.0 Å, O at 2.1 Å, O at 2.6 Å", "ThOTe ends, before relaxing and in one cell of its face, in Te, Th at 1.5 Å, O₂ at 2.8 Å"], "other_endings": [], "bonding": "shortest distance across 3.21 Å (Te–O, the film's atom first); contacts within 1.17 times their covalent radii and 0.7 Å of both atoms' shortest: none", "structure": {"cell_A": [[3.564, 7.128, 0.0], [-7.128, 3.564, 0.0], [0.0, 0.0, 56.0]], "symbols": "O Hf O O Hf O O Hf O O Hf O O Hf O O Hf O O Hf O O Hf O O Hf O O Hf O O Hf O O Hf O O Hf O O Hf O O Hf O O Hf O O Hf O O Hf O O Hf O O Hf O O Hf O O Hf O O Hf O O Hf O O Hf O O Hf O O Hf O O Hf O O Hf O O Hf O O Hf O O Hf O O Hf O O Hf O O Hf O Te Th O O Th Te Te Th O O Th Te Te Th O O Th Te Te Th O O Th Te Te Th O O Th Te Te Th O O Th Te Te Th O O Th Te Te Th O O Th Te Te Th O O Th Te Te Th O O Th Te Te Th O O Th Te Te Th O O Th Te", "substrate_atoms": 105, "positions_from_the_learned_potential_A": [[-1.81, 3.57, 6.63], [-1.8, 5.35, 7.57], [-3.59, 5.36, 8.5], [-1.8, 3.57, 9.24], [-3.59, 3.56, 10.21], [-3.57, 5.35, 11.21], [-1.78, 3.56, 11.81], [-1.78, 5.35, 12.82], [-3.56, 5.35, 13.86], [-1.78, 3.56, 14.36], [-3.56, 3.56, 15.39], [-3.56, 5.35, 16.43], [-1.78, 3.56, 16.93], [-1.78, 5.35, 17.97], [-3.56, 5.41, 19.0], [-1.78, 3.63, 19.59], [-3.57, 3.55, 20.57], [-3.63, 5.34, 21.57], [-1.82, 3.58, 22.3], [-1.75, 5.33, 23.26], [-3.56, 5.38, 24.18], [-1.81, 7.14, 6.63], [-1.8, 8.92, 7.57], [-3.59, 8.92, 8.5], [-1.8, 7.14, 9.24], [-3.59, 7.13, 10.21], [-3.57, 8.91, 11.21], [-1.78, 7.13, 11.81], [-1.78, 8.91, 12.82], [-3.56, 8.91, 13.86], [-1.78, 7.13, 14.36], [-3.56, 7.13, 15.39], [-3.56, 8.91, 16.43], [-1.78, 7.13, 16.93], [-1.78, 8.91, 17.97], [-3.56, 8.98, 18.99], [-1.78, 7.19, 19.59], [-3.56, 7.1, 20.57], [-3.57, 8.89, 21.56], [-1.78, 7.09, 22.29], [-1.76, 8.89, 23.19], [-3.53, 8.86, 24.14], [-5.37, 3.57, 6.63], [-5.37, 5.35, 7.57], [-0.02, 1.79, 8.5], [-5.37, 3.57, 9.24], [3.54, 7.13, 10.21], [-0.0, 1.78, 11.21], [-5.34, 3.56, 11.81], [-5.35, 5.35, 12.82], [0.0, 1.78, 13.86], [-5.35, 3.56, 14.36], [0.0, 0.0, 15.39], [0.0, 1.78, 16.43], [-5.35, 3.56, 16.93], [-5.35, 5.35, 17.97], [0.0, 1.86, 18.99], [-5.35, 3.63, 19.59], [-3.57, 10.67, 20.57], [-0.06, 1.77, 21.55], [-5.37, 3.55, 22.28], [-5.33, 5.33, 23.21], [-0.02, 1.73, 24.14], [1.76, 3.57, 6.63], [1.76, 5.35, 7.57], [-0.02, 5.36, 8.5], [1.76, 3.57, 9.24], [-0.02, 3.56, 10.21], [-0.0, 5.35, 11.21], [-5.34, 7.13, 11.81], [1.78, 5.35, 12.82], [-0.0, 5.35, 13.86], [1.78, 3.56, 14.36], [0.0, 3.56, 15.39], [-0.0, 5.35, 16.43], [1.78, 3.56, 16.93], [1.78, 5.35, 17.97], [0.0, 5.41, 19.0], [1.78, 3.62, 19.59], [0.0, 3.55, 20.57], [-0.02, 5.33, 21.59], [1.74, 3.55, 22.3], [1.79, 5.33, 23.23], [0.02, 5.32, 24.23], [1.76, 7.14, 6.63], [-1.8, 1.79, 7.57], [-0.02, 8.92, 8.5], [1.76, 7.14, 9.24], [-0.02, 7.13, 10.21], [-0.0, 8.91, 11.21], [1.78, 7.13, 11.81], [-1.78, 1.78, 12.82], [-3.56, 1.78, 13.86], [1.78, 7.13, 14.36], [0.0, 7.13, 15.39], [-3.56, 1.78, 16.43], [1.78, 7.13, 16.93], [-1.78, 1.78, 17.97], [-3.56, 1.86, 18.99], [1.78, 7.19, 19.59], [0.0, 7.09, 20.58], [-0.02, 8.9, 21.55], [1.76, 7.09, 22.29], [-1.77, 1.77, 23.17], [-3.54, 1.8, 24.15], [-1.7, 1.39, 49.37], [-2.59, 4.06, 47.76], [-3.48, 2.28, 46.44], [-0.81, 3.18, 46.44], [-1.7, 1.39, 45.11], [-2.59, 4.06, 43.52], [-1.7, 1.39, 41.12], [-2.59, 4.07, 39.53], [-3.48, 2.29, 38.19], [-0.81, 3.18, 38.19], [-1.7, 1.39, 36.86], [-2.59, 4.06, 35.27], [-1.7, 1.39, 32.87], [-2.59, 4.07, 31.27], [-3.48, 2.29, 29.95], [-0.81, 3.18, 29.94], [-1.71, 1.4, 28.62], [-2.58, 4.03, 26.97], [0.08, 4.96, 49.37], [-0.81, 7.63, 47.76], [-1.7, 5.85, 46.44], [0.98, 6.74, 46.44], [0.08, 4.96, 45.11], [-0.81, 7.63, 43.52], [0.08, 4.96, 41.12], [-0.81, 7.63, 39.53], [-1.7, 5.85, 38.19], [0.97, 6.74, 38.19], [0.08, 4.96, 36.86], [-0.81, 7.63, 35.27], [0.08, 4.96, 32.87], [-0.81, 7.63, 31.26], [-1.7, 5.84, 29.94], [0.96, 6.75, 29.95], [0.07, 4.96, 28.59], [-0.85, 7.63, 26.98], [-5.26, 3.17, 49.37], [0.97, 2.28, 47.76], [0.09, 0.5, 46.44], [-4.37, 4.96, 46.44], [-5.27, 3.18, 45.11], [0.97, 2.28, 43.52], [-5.26, 3.18, 41.12], [0.97, 2.29, 39.53], [0.08, 0.5, 38.19], [-4.37, 4.96, 38.19], [-5.26, 3.17, 36.86], [0.97, 2.28, 35.27], [-5.26, 3.18, 32.87], [0.98, 2.29, 31.25], [0.09, 0.51, 29.95], [-4.36, 4.95, 29.94], [-5.26, 3.18, 28.62], [1.0, 2.29, 27.03], [-3.48, 6.74, 49.37], [2.76, 5.85, 47.76], [1.87, 4.07, 46.44], [-2.59, 8.52, 46.44], [-3.48, 6.74, 45.11], [2.76, 5.85, 43.52], [-3.48, 6.74, 41.12], [2.76, 5.85, 39.53], [1.87, 4.07, 38.19], [-2.59, 8.52, 38.19], [-3.48, 6.74, 36.86], [2.76, 5.85, 35.27], [-3.48, 6.74, 32.87], [2.75, 5.85, 31.25], [1.86, 4.07, 29.95], [-2.59, 8.52, 29.94], [-3.48, 6.74, 28.61], [2.74, 5.89, 27.04]], "relaxed_positions_A": [[-1.81, 3.57, 6.63], [-1.8, 5.35, 7.57], [-3.59, 5.36, 8.5], [-1.8, 3.57, 9.24], [-3.59, 3.56, 10.21], [-3.57, 5.35, 11.21], [-1.78, 3.56, 11.81], [-1.78, 5.35, 12.82], [-3.56, 5.35, 13.86], [-1.78, 3.56, 14.36], [-3.56, 3.56, 15.39], [-3.56, 5.35, 16.43], [-1.78, 3.56, 16.93], [-1.78, 5.35, 17.97], [-3.56, 5.36, 18.98], [-1.78, 3.59, 19.57], [-3.57, 3.57, 20.57], [-3.61, 5.35, 21.55], [-1.81, 3.58, 22.27], [-1.78, 5.34, 23.23], [-3.59, 5.38, 24.14], [-1.81, 7.14, 6.63], [-1.8, 8.92, 7.57], [-3.59, 8.92, 8.5], [-1.8, 7.14, 9.24], [-3.59, 7.13, 10.21], [-3.57, 8.91, 11.21], [-1.78, 7.13, 11.81], [-1.78, 8.91, 12.82], [-3.56, 8.91, 13.86], [-1.78, 7.13, 14.36], [-3.56, 7.13, 15.39], [-3.56, 8.91, 16.43], [-1.78, 7.13, 16.93], [-1.78, 8.91, 17.97], [-3.56, 8.93, 18.98], [-1.78, 7.14, 19.57], [-3.56, 7.12, 20.57], [-3.58, 8.9, 21.54], [-1.78, 7.11, 22.27], [-1.77, 8.9, 23.18], [-3.54, 8.87, 24.12], [-5.37, 3.57, 6.63], [-5.37, 5.35, 7.57], [-0.02, 1.79, 8.5], [-5.37, 3.57, 9.24], [3.54, 7.13, 10.21], [-0.0, 1.78, 11.21], [-5.34, 3.56, 11.81], [-5.35, 5.35, 12.82], [0.0, 1.78, 13.86], [-5.35, 3.56, 14.36], [0.0, 0.0, 15.39], [0.0, 1.78, 16.43], [-5.35, 3.56, 16.93], [-5.35, 5.35, 17.97], [0.0, 1.8, 18.98], [-5.35, 3.58, 19.57], [-3.57, 10.68, 20.57], [-0.04, 1.78, 21.54], [-5.37, 3.56, 22.26], [-5.36, 5.34, 23.2], [-0.04, 1.74, 24.12], [1.76, 3.57, 6.63], [1.76, 5.35, 7.57], [-0.02, 5.36, 8.5], [1.76, 3.57, 9.24], [-0.02, 3.56, 10.21], [-0.0, 5.35, 11.21], [-5.34, 7.13, 11.81], [1.78, 5.35, 12.82], [0.0, 5.35, 13.86], [1.78, 3.56, 14.36], [0.0, 3.56, 15.39], [0.0, 5.35, 16.43], [1.78, 3.56, 16.93], [1.78, 5.35, 17.97], [-0.0, 5.37, 18.99], [1.78, 3.58, 19.57], [-0.0, 3.56, 20.58], [-0.02, 5.34, 21.56], [1.75, 3.56, 22.28], [1.79, 5.34, 23.21], [0.01, 5.33, 24.17], [1.76, 7.14, 6.63], [-1.8, 1.79, 7.57], [-0.02, 8.92, 8.5], [1.76, 7.14, 9.24], [-0.02, 7.13, 10.21], [-0.0, 8.91, 11.21], [1.78, 7.13, 11.81], [-1.78, 1.78, 12.82], [-3.56, 1.78, 13.86], [1.78, 7.13, 14.36], [0.0, 7.13, 15.39], [-3.56, 1.78, 16.43], [1.78, 7.13, 16.93], [-1.78, 1.78, 17.97], [-3.56, 1.8, 18.98], [1.78, 7.14, 19.57], [0.0, 7.11, 20.58], [-0.01, 8.91, 21.54], [1.76, 7.11, 22.27], [-1.79, 1.78, 23.17], [-3.56, 1.81, 24.13], [-1.7, 1.4, 49.55], [-2.59, 4.08, 47.94], [-3.48, 2.3, 46.62], [-0.8, 3.19, 46.62], [-1.7, 1.4, 45.29], [-2.59, 4.08, 43.7], [-1.7, 1.4, 41.3], [-2.59, 4.08, 39.71], [-3.48, 2.3, 38.38], [-0.81, 3.19, 38.37], [-1.7, 1.4, 37.04], [-2.59, 4.08, 35.45], [-1.7, 1.4, 33.05], [-2.59, 4.08, 31.45], [-3.48, 2.29, 30.11], [-0.8, 3.19, 30.11], [-1.7, 1.41, 28.78], [-2.57, 4.05, 27.11], [0.09, 4.97, 49.55], [-0.81, 7.64, 47.94], [-1.7, 5.86, 46.62], [0.98, 6.75, 46.62], [0.08, 4.97, 45.29], [-0.81, 7.64, 43.7], [0.08, 4.97, 41.3], [-0.81, 7.64, 39.71], [-1.7, 5.86, 38.38], [0.98, 6.75, 38.37], [0.08, 4.97, 37.04], [-0.81, 7.64, 35.45], [0.08, 4.97, 33.05], [-0.81, 7.64, 31.45], [-1.7, 5.86, 30.11], [0.97, 6.76, 30.12], [0.08, 4.97, 28.77], [-0.84, 7.64, 27.12], [-5.26, 3.18, 49.55], [0.97, 2.29, 47.94], [0.09, 0.51, 46.62], [-4.37, 4.97, 46.62], [-5.26, 3.19, 45.29], [0.98, 2.29, 43.7], [-5.26, 3.19, 41.3], [0.98, 2.3, 39.71], [0.08, 0.52, 38.38], [-4.37, 4.97, 38.37], [-5.26, 3.19, 37.04], [0.98, 2.29, 35.45], [-5.26, 3.19, 33.05], [0.98, 2.3, 31.44], [0.09, 0.52, 30.11], [-4.36, 4.96, 30.11], [-5.26, 3.19, 28.78], [1.01, 2.3, 27.14], [-3.48, 6.75, 49.55], [2.76, 5.86, 47.94], [1.87, 4.08, 46.62], [-2.59, 8.53, 46.62], [-3.48, 6.75, 45.29], [2.76, 5.86, 43.7], [-3.48, 6.75, 41.3], [2.76, 5.86, 39.71], [1.87, 4.08, 38.38], [-2.59, 8.53, 38.37], [-3.48, 6.75, 37.04], [2.76, 5.86, 35.45], [-3.48, 6.75, 33.05], [2.76, 5.86, 31.44], [1.87, 4.08, 30.12], [-2.59, 8.53, 30.11], [-3.48, 6.75, 28.78], [2.73, 5.89, 27.15]], "largest_force_eV_per_A": 0.045}, "notes_on_the_results": {"warnings": ["In the slab of ThOTe, the elements' potentials have shifted from the bulk's by amounts that differ by 0.38 eV, and their mean places its edges."]}, "run_times": ["structure search with the learned potential PET-MAD and D3 (177 atoms): 442 s on 16 vCPUs (AMD EPYC).", "r²SCAN+rVV10 potentials and edges of a bulk crystal in our DFT code, 2 runs (6 atoms): 4 to 5 s each on 16 vCPUs (AMD EPYC).", "HSE06 band edges of a bulk crystal in our DFT code, 2 runs (6 atoms): 7 to 14 s each on 16 vCPUs (AMD EPYC).", "r²SCAN+rVV10 relaxation of a slab in our DFT code, 3 runs (72 to 177 atoms): 77 to 604 s each on 16 vCPUs (AMD EPYC, Intel Xeon).", "r²SCAN+rVV10 single point of a slab in our DFT code, 3 runs (72 to 177 atoms): 116 to 749 s each on 16 vCPUs (AMD EPYC)."]}